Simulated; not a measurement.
{"reaction": "TaH3Cp2 + AlH3 → TaH4Cp + AlH2Cp", "what": "Exchange of ligands in the gas: Cp on Ta changes places with H on the Al of AlH3.", "abbreviations": {"Cp": "cyclopentadienyl, C5H5"}, "about": "One reaction of two uncharged molecules in the gas. The first is a precursor for atomic layer or chemical vapour deposition, a fragment of one or the product of its earlier exchanges, and the other a co-reactant, etchant, by-product or radical that it may meet. Such reactions run where doses overlap, and are only analogues of those on a surface. The reaction was listed by rule, so the same pair may react faster in another way, and its molecules may never have been made. Each is taken as a monomer, though some, such as BH3 and many of Al's, dimerise. Formulas show which atoms are joined, and no multiple bonds.", "method": {"program": "PySCF 2.15.1, in Gaussian basis sets with density fitting. Elements beyond Kr have scalar-relativistic core potentials, and lighter ones no relativity.", "search": "The learned potential OrbMol-v2 searched each molecule's shapes, conformers and spins. It sought the path from random guesses with the bonds half made, and by drawing the free molecules together, and followed each saddle down on both sides. Isomers of one complex are taken to interconvert freely.", "structures": "The lowest few forms of each molecule and the lowest path's saddles were relaxed in ωB97X-D3(BJ), in def2-TZVP with def2-SVP on C and H. So were that path's intermediates, and the reactants' complex and the deepest one where the potential binds them by over 34 kJ/mol, in one whole spin. That functional also gave the harmonic vibrations (by finite differences), the dipoles, the Mayer bond orders and the Hirshfeld charges, whose free atoms are spherical, spin-restricted Hartree–Fock ones.", "energies": "Single points on those structures in def2-TZVPD, with no counterpoise correction. ωB97M-V is the main method, and each molecule has the spin that is lowest in it. Open shells are unrestricted, and so is a singlet saddle, pair's complex or molecule with a partly filled d shell, where ωB97X-D3(BJ) finds that lower. Those states were tested for stability only in that functional, from which the others start. The d⁰ molecules of Cr, Ru and Os were tested too, unless a doubt says otherwise, but are taken as open shells only where all four functionals prefer that by 8 kJ/mol or more, since exact exchange favours it. Other singlet molecules are restricted and untested. r²SCAN has no exact exchange, and usually puts barriers too low. Spin–orbit coupling is left out, but for the levels of free O, OH and halogen atoms, which are from separate first-order PBE0 runs in our DFT code.", "thermal_terms": "Ideal gases at 1 bar, of rigid rotors with unscaled harmonic vibrations, each in one conformer. The entropy of modes under about 100 cm⁻¹ is damped by Grimme's formula. All the methods share these terms.", "rates": "Transition-state theory from the free reactants over each saddle, with Eckart's tunnelling. That is in series with their meeting, as hard spheres 5 Å across, and with the products' parting, by detailed balance with such a meeting (or for a single product, with its falling apart at kT/h). They're forward rates, in the limit of high pressure, with any complex in a steady state. An error of 10 kJ/mol changes one eightfold at 300 °C. The shared entropies' error can be tenfold too, and isn't in the spread."}, "known_errors": ["Against measurements on small molecules, ωB97M-V missed three of our five marks. Its reaction enthalpies are off by 7 kJ/mol on average (8%) in 27 cases with no transition metal, which passed, and by 20 (24%) in 14 with one, which missed. Its 16 rates of abstraction are off threefold on average, which passed. Its 12 other rates are off twentyfold, and their changes between like cases by 106%, which missed. The worst are its only two of transition metals: Ti(NMe2)4 with NH3 is ten million times too slow, for no known reason, and Fe(CO)4 with H2, which changes spin, 20,000 times too fast. Its 20 activation energies are off by 7 kJ/mol (42%), which missed. In that order CCSD(T), which lacks that Ti case, is off by 6%, 16%, elevenfold, eightfold and 21%. Four more cases have no calculated rate. Nearly all the rates are of silanes and germanes, and none is of Mo, W, Ru, Rh or Ir, nor of an exchange between centres, a silylation, an addition to an oxo or a transfer of O.", "In 47 random cases with a rate, most of them small, a separate search from other random starts gave one over ten times higher in 1 (2%), by 300,000 times, and over ten times lower in 2.", "DFT refines only the potential's lowest saddle for a stage, unless that fails. "], "molecules": {"TaH3Cp2": {"spin": "singlet", "reacting_bonds": ["Ta–C 2.38 Å, order 0.42; summed over that group's 5 donor atoms, 2.00"], "charges_e": ["Ta +0.25"], "dipole_D": 2.84, "symmetry_number": 2}, "AlH3": {"spin": "singlet", "reacting_bonds": ["Al–H 1.59 Å, order 0.95"], "charges_e": ["Al +0.49"], "dipole_D": 0.0, "symmetry_number": 6}, "TaH4Cp": {"spin": "singlet", "reacting_bonds": ["Ta–H 1.77 Å, order 0.98"], "charges_e": ["Ta +0.43"], "dipole_D": 4.16, "symmetry_number": 1}, "AlH2Cp": {"spin": "singlet", "reacting_bonds": ["Al–C 2.23 Å, order 0.35; summed over that group's 5 donor atoms, 1.88"], "charges_e": ["Al +0.40"], "dipole_D": 1.88, "symmetry_number": 1}}, "reaction_enthalpy_at_298_K_kJ_mol": {"ωB97M-V": 182.8, "PW6B95-D3(BJ)": 185.9, "PBE0-D3(BJ)": 188.0, "r²SCAN-D4": 178.1, "range": "9.9 kJ/mol, 5% of their mean size", "signs": "agree"}, "of_which_zero_point_kJ_mol": -5.4, "reaction_entropy_at_298_K_J_mol_K": 70.6, "ωB97M-V_reaction_free_energy_at_1_bar_kJ_mol": {"100 °C": 156.5, "200 °C": 149.5, "300 °C": 142.5, "400 °C": 135.4}, "paths": [{"whole_spin": "singlet", "tries": 80, "path": "The lowest found. A lower one may exist.", "stages": [{"saddle_between": "the reactants' complex and an intermediate with both the old and the new bonds, by descents on the potential, whose saddle is like this one", "imaginary_mode_cm-1": "119i", "enthalpy_over_the_free_reactants_at_298_K_kJ_mol": {"ωB97M-V": 37.1, "PW6B95-D3(BJ)": 24.3, "PBE0-D3(BJ)": 20.5, "r²SCAN-D4": 18.2, "range": "18.9 kJ/mol, 76% of their mean size", "signs": "agree"}, "of_which_zero_point_kJ_mol": 10.2, "entropy_at_298_K_J_mol_K": -148.9, "parting": ["Ta–C 2.41 Å, order 0.45; summed over that group's 5 donor atoms, 1.12", "Al–H 1.73 Å, order 0.36"], "forming": ["Ta–H 1.81 Å, order 0.58", "Al–C 2.58 Å, order 0.19; summed over that group's 5 donor atoms, 0.35"], "other_bonds_between_the_two": ["Ta–Al 2.81 Å, order 0.44", "H–Al 1.80 Å, order 0.40"], "charge_on_the_first_reactants_atoms_e": 0.15, "structure_Å": "Ta 0.00 0.00 0.00; C -0.73 2.14 0.86; H -0.14 2.74 0.16; C -1.96 1.46 0.55; H -2.41 1.40 -0.45; C -2.57 1.10 1.77; H -3.51 0.55 1.87; C -1.77 1.56 2.84; H -1.98 1.44 3.90; C -0.63 2.19 2.28; H 0.15 2.71 2.83; C -0.20 -1.36 -1.94; H -0.42 -0.92 -2.91; C -1.16 -1.80 -0.99; H -2.24 -1.73 -1.09; C -0.46 -2.34 0.13; H -0.91 -2.76 1.03; C 0.93 -2.21 -0.13; H 1.73 -2.53 0.54; C 1.09 -1.60 -1.40; H 2.04 -1.38 -1.89; H 1.53 0.67 -0.53; H 1.40 -0.07 1.19; H -0.24 1.04 -1.42; Al 0.53 -0.07 2.76; H 1.53 0.86 3.57; H -0.73 -0.38 1.61; H 0.21 -1.45 3.49"}, {"no_barrier": "On the potential the free products can fall together into an intermediate with both the old and the new bonds with no barrier. ωB97X-D3(BJ) single points at 23 places on that approach, from +35 to -219 kJ/mol over those molecules in their lowest spins, show none over 4 kJ/mol, though one between two of them wouldn't show, and that functional and basis tend to bind more than ωB97M-V does."}], "lowest_complexes_found": [{"what": "the reactants' complex", "enthalpy_over_the_free_reactants_at_298_K_kJ_mol": {"ωB97M-V": -89.5, "PW6B95-D3(BJ)": -98.9, "PBE0-D3(BJ)": -96.9, "r²SCAN-D4": -92.4, "range": "9.4 kJ/mol, 10% of their mean size", "signs": "agree"}, "entropy_at_298_K_J_mol_K": -149.6, "parting": ["Ta–C 2.38 Å, order 0.44; summed over that group's 5 donor atoms, 2.13", "Al–H 1.61 Å, order 0.91"], "forming": ["Ta–H 3.43 Å, order 0.04", "Al–C 3.18 Å, order 0.03"], "other_bonds_between_the_two": ["Ta–Al 3.26 Å, order 0.26", "H–Al 1.76 Å, order 0.32"], "charge_on_the_first_reactants_atoms_e": 0.33}, {"what": "an intermediate with both the old and the new bonds", "enthalpy_over_the_free_reactants_at_298_K_kJ_mol": {"ωB97M-V": -2.0, "PW6B95-D3(BJ)": -16.3, "PBE0-D3(BJ)": -14.9, "r²SCAN-D4": -15.6, "range": "14.3 kJ/mol, 117% of their mean size", "signs": "too near zero to tell"}, "entropy_at_298_K_J_mol_K": -149.4, "parting": ["Ta–C 2.65 Å, order 0.22; summed over that group's 5 donor atoms, 0.27", "Al–H 1.74 Å, order 0.50"], "forming": ["Ta–H 1.89 Å, order 0.46", "Al–C 2.24 Å, order 0.40; summed over that group's 5 donor atoms, 1.76"], "other_bonds_between_the_two": ["Ta–Al 2.70 Å, order 0.47", "Ta–H 1.89 Å, order 0.46"], "charge_on_the_first_reactants_atoms_e": 0.0}]}], "rates": {"°C": [100, 200, 300, 400], "log10_rate_constant_cm3_per_molecule_and_s": {"ωB97M-V": [-31.5, -26.0, -22.5, -20.0], "PW6B95-D3(BJ)": [-31.9, -26.4, -22.8, -20.2], "PBE0-D3(BJ)": [-32.2, -26.6, -22.9, -20.4], "r²SCAN-D4": [-30.8, -25.5, -22.0, -19.6], "range": [1.4, 1.1, 0.9, 0.8]}, "ωB97M-V_log10_chance_per_collision": [-22.1, -16.7, -13.2, -10.7], "ωB97M-V_limited_at_300_°C_by": "the products' parting, so this is only a ceiling, and the need to line up can make the real rate far lower", "ωB97M-V_tunnelling_factor_at_the_highest_saddle": [1.0, 1.0, 1.0, 1.0]}, "doubts": ["Some of these results are doubtful; see the notes after them."], "notes_on_the_results": {"doubts": ["On the potential the singlet saddle's descent towards the reactants stops in a strained form, about 33 kJ/mol over them. The way between the two wasn't sought, so the barrier may be higher."]}, "run_times": ["search over shapes, conformers and spins, with the learned potential OrbMol-v2, 4 runs (4 to 24 atoms): 13 to 188 s each on 4 vCPUs (AMD EPYC, Intel Xeon).", "ωB97X-D3(BJ) relaxations and vibrations, and single points in four functionals, in PySCF, 2 runs (15 to 24 atoms): 424 to 2,384 s each on 8 vCPUs (AMD EPYC).", "ωB97X-D3(BJ) relaxations and vibrations, and single points in four functionals, in PySCF, 2 runs (4 to 13 atoms): 15 to 369 s each on 4 vCPUs (AMD EPYC, Intel Xeon).", "search for a reaction's path, with the learned potential OrbMol-v2 (28 atoms): 1,653 s on 16 vCPUs (AMD EPYC).", "ωB97X-D3(BJ) saddle search and vibrations, and single points in four functionals, in PySCF (28 atoms): 2,444 s on 16 vCPUs (Intel Xeon).", "ωB97X-D3(BJ) single points along a path, in PySCF (28 atoms): 523 s on 16 vCPUs (AMD EPYC).", "ωB97X-D3(BJ) relaxation of a complex, its vibrations, and single points in four functionals, in PySCF, 2 runs (28 atoms): 2,656 to 2,778 s each on 16 vCPUs (AMD EPYC)."]}